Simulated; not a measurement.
{"formula": "Nb2O3", "space_group": "R-3", "property": "phonon spectrum", "method": {"name": "harmonic phonons by finite displacements in r²SCAN", "program": "The DFT code for the forces and phonopy 4.13 for the interpolation, with our own scripts for the force constants and sums", "known_error": "In our tests of r²SCAN on insulators without moments, the highest optical frequency at Γ, without any longitudinal shift, was typically 1.3% from the measured one (91 crystals) and the entropy at 298 K 1.2% (62), with nine in ten within about 6 and 4%, but one soft polar mode was 30% too low."}, "notes": ["The force constants are from frozen waves at 4 distinct wavevectors, on a superlattice that is at least 13 Å across.", "The sums over the modes are given whether or not the crystal survives to each temperature, and leave out anharmonicity and thermal expansion.", "An instability between the calculated wavevectors could be missed, as could a weak one to a uniform strain.", "The Debye temperature is that of a Debye spectrum with the same mean frequency, and can lie far from the usual one, which rests on the sound waves.", "The dispersion's lines are in the reciprocal axes of the conventional cell, and run from Γ up to the wave that doubles the primitive cell. A point with * is interpolated, which is least sure for the lowest branches, and can make a real mode imaginary. Without the LO–TO splitting, its longitudinal modes may be too low at ζ = 0, and any interpolated point is less sure.", "Wavevectors q are in the reciprocal axes of the conventional cell."], "caution": "Some of these results are doubtful; see the notes after them.", "values": {"has_imaginary_modes": false, "highest_frequency_cm-1": 723, "optical_frequencies_at_gamma_cm-1": [139, 149, 149, 161, 189, 189, 193, 193, 197, 231, 231, 237, 261, 261, 261, 274, 274, 277, 277, 286, 295, 307, 307, 312, 312, 323, 335, 368, 368, 374, 375, 375, 393, 393, 403, 405, 415, 415, 436, 438, 444, 445, 445, 451, 451, 516, 519, 519, 523, 543, 543, 645, 645, 665, 665, 704, 717], "frequencies_at_zone_boundary_cm-1": {"q = (1/2, 0, 1/2)": [58, 73, 121, 130, 144, 159, 167, 184, 185, 196, 201, 205, 217, 225, 234, 255, 258, 258, 263, 277, 278, 284, 292, 296, 300, 307, 309, 312, 323, 326, 360, 366, 371, 375, 386, 388, 395, 405, 409, 409, 421, 423, 431, 440, 443, 451, 464, 466, 513, 516, 524, 536, 537, 551, 645, 670, 678, 707, 715, 720], "q = (0, 1/2, 1)": [102, 113, 116, 123, 153, 165, 168, 170, 189, 195, 200, 213, 217, 228, 233, 244, 262, 264, 266, 267, 270, 274, 286, 293, 295, 303, 307, 316, 322, 325, 347, 353, 371, 375, 385, 391, 399, 406, 406, 412, 421, 423, 435, 439, 444, 456, 462, 475, 514, 514, 533, 537, 540, 554, 642, 674, 679, 705, 715, 719], "q = (0, 0, 3/2)": [106, 110, 110, 150, 152, 152, 165, 165, 191, 210, 217, 217, 221, 221, 242, 248, 248, 253, 267, 267, 272, 272, 279, 294, 294, 300, 302, 310, 313, 313, 350, 350, 365, 365, 369, 397, 410, 410, 411, 411, 417, 423, 444, 444, 447, 465, 465, 474, 517, 521, 521, 540, 540, 617, 641, 641, 669, 669, 708, 716]}, "dispersion_cm-1": {"(ζ, 0, 0)": {"ζ = 0": [0, 0, 0, 139, 149, 149, 161, 189, 189, 193, 193, 197, 231, 231, 237, 261, 261, 261, 274, 274, 277, 277, 286, 295, 307, 307, 312, 312, 323, 335, 368, 368, 374, 375, 375, 393, 393, 403, 405, 415, 415, 436, 438, 444, 445, 445, 451, 451, 516, 519, 519, 523, 543, 543, 645, 645, 665, 665, 704, 717], "ζ = 3/4*": [85, 103, 112, 130, 150, 156, 167, 171, 186, 197, 203, 211, 220, 231, 240, 253, 256, 258, 262, 267, 277, 278, 285, 292, 298, 301, 309, 313, 318, 323, 355, 360, 364, 366, 379, 392, 401, 405, 412, 414, 418, 419, 438, 444, 446, 456, 462, 474, 511, 520, 529, 537, 543, 566, 640, 669, 669, 684, 715, 719], "ζ = 3/2": [102, 113, 116, 123, 153, 165, 168, 170, 189, 195, 200, 213, 217, 228, 233, 244, 262, 264, 266, 267, 270, 274, 286, 293, 295, 303, 307, 316, 322, 325, 347, 353, 371, 375, 385, 391, 399, 406, 406, 412, 421, 423, 435, 439, 444, 456, 462, 475, 514, 514, 533, 537, 540, 554, 642, 674, 679, 705, 715, 719]}, "(ζ, ζ, 0)": {"ζ = 0": [0, 0, 0, 139, 149, 149, 161, 189, 189, 193, 193, 197, 231, 231, 237, 261, 261, 261, 274, 274, 277, 277, 286, 295, 307, 307, 312, 312, 323, 335, 368, 368, 374, 375, 375, 393, 393, 403, 405, 415, 415, 436, 438, 444, 445, 445, 451, 451, 516, 519, 519, 523, 543, 543, 645, 645, 665, 665, 704, 717], "ζ = 1/3*": [82, 109, 124, 127, 136, 163, 168, 175, 185, 195, 198, 204, 222, 224, 244, 247, 254, 261, 263, 268, 276, 285, 290, 293, 301, 304, 311, 315, 321, 325, 353, 358, 372, 373, 386, 388, 400, 404, 406, 412, 418, 426, 433, 440, 445, 455, 461, 472, 511, 518, 524, 537, 543, 549, 658, 663, 679, 707, 717, 720], "ζ = 1/2": [102, 113, 116, 123, 153, 165, 168, 170, 189, 195, 200, 213, 217, 228, 233, 244, 262, 264, 266, 267, 270, 274, 286, 293, 295, 303, 307, 316, 322, 325, 347, 353, 371, 375, 385, 391, 399, 406, 406, 412, 421, 423, 435, 439, 444, 456, 462, 475, 514, 514, 533, 537, 540, 554, 642, 674, 679, 705, 715, 719]}, "(0, 0, ζ)": {"ζ = 0": [0, 0, 0, 139, 149, 149, 161, 189, 189, 193, 193, 197, 231, 231, 237, 261, 261, 261, 274, 274, 277, 277, 286, 295, 307, 307, 312, 312, 323, 335, 368, 368, 374, 375, 375, 393, 393, 403, 405, 415, 415, 436, 438, 444, 445, 445, 451, 451, 516, 519, 519, 523, 543, 543, 645, 645, 665, 665, 704, 717], "ζ = 3/4*": [71, 71, 97, 132, 149, 149, 160, 174, 174, 204, 206, 206, 234, 234, 239, 254, 254, 264, 266, 266, 278, 278, 279, 296, 301, 301, 312, 312, 313, 327, 361, 361, 368, 368, 371, 394, 402, 402, 410, 410, 413, 424, 441, 446, 446, 457, 457, 467, 517, 517, 517, 544, 544, 566, 643, 643, 667, 667, 709, 719], "ζ = 3/2": [106, 110, 110, 150, 152, 152, 165, 165, 191, 210, 217, 217, 221, 221, 242, 248, 248, 253, 267, 267, 272, 272, 279, 294, 294, 300, 302, 310, 313, 313, 350, 350, 365, 365, 369, 397, 410, 410, 411, 411, 417, 423, 444, 444, 447, 465, 465, 474, 517, 521, 521, 540, 540, 617, 641, 641, 669, 669, 708, 716]}}, "density_of_states": {"bin_width_cm-1": 40, "percent_of_modes": [0, 1, 3, 5, 8, 7, 12, 12, 5, 9, 11, 8, 3, 7, 0, 0, 5, 4, 0]}, "mean_frequency_cm-1": 359, "mean_frequency_by_element_cm-1": {"Nb": 249, "O": 433}, "debye_temperature_of_the_mean_frequency_K": 689, "widest_gap_cm-1": 34, "branch_groups": [{"branches": 30, "range_cm-1": [0, 335], "kinetic_energy_percent": {"Nb": 69, "O": 31}}, {"branches": 18, "range_cm-1": [347, 475], "kinetic_energy_percent": {"O": 86, "Nb": 14}}, {"branches": 6, "range_cm-1": [509, 617], "kinetic_energy_percent": {"O": 95}}, {"branches": 6, "range_cm-1": [640, 723], "kinetic_energy_percent": {"O": 94}}], "zero_point_energy_meV_per_atom": 66.8, "vibrational_free_energy_meV_per_atom": {"50 K": 67, "100 K": 66, "200 K": 59, "298 K": 44, "600 K": -35, "1000 K": -197}, "vibrational_entropy_J_per_K_mol_atoms": {"50 K": 0.6, "100 K": 3.2, "200 K": 10.5, "298 K": 17.4, "600 K": 32.5, "1000 K": 44.6}, "isochoric_heat_capacity_J_per_K_mol_atoms": {"50 K": 1.6, "100 K": 6.5, "200 K": 15.0, "298 K": 19.2, "600 K": 23.2, "1000 K": 24.3}, "isochoric_specific_heat_at_298_K_J_per_g_K": 0.411, "mean_on_site_force_constant_N_per_m": {"Nb": 403, "O": 197}, "rms_displacement_along_one_axis_at_298_K_Å": {"Nb": 0.054, "O": 0.073}, "rms_displacement_along_one_axis_at_0_K_Å": {"Nb": 0.03, "O": 0.054}, "rms_displacement_by_axis_at_298_K_Å": {"Nb": {"c": 0.053, "perpendicular to c": 0.054}, "O": {"c": 0.074, "perpendicular to c": 0.073}}}, "structure": {"cell": {"a": 8.07, "c": 14.524}, "sites": [["Nb", "6c", 0, 0, 0.2218], ["Nb", "18f", 0.0204, 0.2087, 0.4225], ["O", "18f", 0.0228, 0.202, 0.6757], ["O", "18f", 0.0814, 0.2402, 0.1636]], "relaxed_in": "r²SCAN", "starting_structure": "a guess, made by putting other elements into another crystal's structure, and relaxing or resizing it with learned potentials"}, "ground_state": {"method": "r²SCAN", "program": "dft", "energy_above_hull_meV_per_atom": 0, "magnetic_order": "none"}, "notes_on_the_results": {"notes": ["With so small a gap the electrons are smeared by 0.15 eV, as a metal's are, which can put some of them across it.", "The band gap in r²SCAN is too small for Born charges, so the LO–TO splitting is left out near Γ, and the top of each band of modes may be too low. So may the highest frequency, and any gap between the bands may be too wide or not be real.", "The zone's boundary is listed only where a wave doubles the cell. The softest mode there has 83% of its kinetic energy on Nb and 17% on O, and moves the atoms mostly perpendicular to c.", "The remaining notes are on the crystal's structure and ground state.", "In r²SCAN, a gap as narrow as this crystal's is often half the real one, or less."]}, "run_times": {"this_property": ["r²SCAN single point, 91 runs: from 13 s (20 atoms, 6×6×6 k-mesh) to 1.8 min (40 atoms, 108 k-points) on 16 vCPUs (AMD EPYC), summing to 1.9 h.", "phonopy, phonon spectrum and thermal properties from given force constants (20 atoms): 3 s on 4 vCPUs (Intel Xeon).", "phonopy, phonon density of states from given force constants (20 atoms): 1 s on 4 vCPUs (Intel Xeon).", "phonopy, phonon dispersion from given force constants (20 atoms): 2 s on 4 vCPUs (Intel Xeon).", "Together these used 31 vCPU-hours."]}}